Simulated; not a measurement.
{"property": "nucleation of a metal on a surface: a small cluster, flat against heaped", "metal": "W", "atoms": 3, "substrate": "bare MgO(100)", "series": ["W clusters on bare MgO(100), by the number of atoms", "Clusters of 3 atoms on bare MgO(100), by the metal", "Clusters of 3 W atoms, by the substrate"], "slab": "The slab was cut from the bulk crystal, with 3 planes, of which the lowest is held. Its back is bare and relaxed. Its cell has 96 atoms.", "method": "Plane-wave PAW DFT, with a dipole correction, a 2×2 k-mesh shifted off Γ and 0.03 eV of Gaussian smearing, from which the energies are extrapolated to none. r²SCAN+rVV10 (cutoff 570 eV) chose the structures. PBEsol (510 eV) and rev-vdW-DF2 (510 eV) relaxed those again wherever they give a value, with no wider search. All are on r²SCAN+rVV10's lattice. In the DFT code each final energy had a search for lower electronic states with collinear spins, which doesn't try every magnetic order. There is no spin–orbit, zero-point or thermal term, and no vibrations were calculated. The free atom is in each method's lowest state, which needn't be the real atom's.", "search": "The learned potentials PET-MAD-S v1.6.0 and PET-OMat-S v1.0.0 (with D3) and a third one relaxed 390 random, grown and altered starts, and any that split or came within 4.3 Å of its periodic image was dropped. r²SCAN+rVV10 at 450 eV on a 1×1 k-mesh shifted off Γ began to relax 15 of their low structures, and went on with 8, of which 2 had the full settings. A potential also chose some of the relaxations' steps, but every structure here ends on DFT's own forces (at most 0.06 eV/Å, or 0.08 in the other relaxed methods).", "definitions": "A cluster is heaped if an atom sits on top of others, or stands over 1.2 Å above one and clearly further from the slab, so an upright one counts. Any other is called flat, and can be tilted, puckered or even three-dimensional. Either may be a saddle. One under which a bond of the slab has parted counts apart, as reacted. Reactions, alloying and defects weren't searched for. But for their difference, the energies are of the lower of flat and heaped, and a positive binding is a gain.", "known_errors": "This method missed our own marks against measurements. In r²SCAN+rVV10, dimers' binding on metals had a median error of 47% (0.09 eV; always guessing the measured median gives 34%), too strong in 6 of 14, with the right sign in 10 of 11 changes over 0.1 eV. Lone atoms' binding, nearly all on metals, had a median error of 26% (0.53 eV; always guessing the measured median gives 15%), too strong in 21 of 26, with the right sign in 48 of 62 changes over 0.1 eV. Whether the flat cluster of six is the lower gave the observed wetting in 50 of 59 pairs, and wrongly said 'wets' in 9 and 'does not wet' in 0, while guessing that metals alone are wetted gets 50. No nitride, silica or passivated face was among these. A search of twice the effort from another seed, on 25 random pairs of this sort, ended over 0.1 eV lower for 8 of 129 structures and as much higher for 1 (by at most 1.2 eV, or 11% of that one's binding against free atoms). It found 6 forms that the first hadn't, and missed 3. With a denser mesh (and a metal one layer thicker) or a wider sheet, the binding per atom of 12 clusters of four against free atoms moved by at most 0.09 eV (2%). Heaped less flat moved by at most 0.11 eV (10% of its mean size), but for one case whose new search missed the lowest heap, by 2.0 eV.", "doubts": ["Some of these results are doubtful; see the notes after them."], "note": "Its flat form's atoms differ in height by 0.8 Å, so that form isn't a level layer.", "energies_eV": {"binding per atom, against lone adatoms": {"r²SCAN+rVV10": 2.44, "PBEsol": 3.03, "rev-vdW-DF2": 2.8}, "binding of the last atom, against a lone adatom": {"r²SCAN+rVV10": 3.68, "PBEsol": 4.44, "rev-vdW-DF2": 4.16}, "energy per atom over the bulk metal": {"r²SCAN+rVV10": 4.54, "PBEsol": 4.47, "rev-vdW-DF2": 4.26}, "binding per atom, against free atoms": {"r²SCAN+rVV10": 3.82, "PBEsol": 4.68, "rev-vdW-DF2": 4.47}}, "agreement_on_the_sign": {"binding per atom, against lone adatoms": "all 3 methods agree"}, "forms_not_found": {"heaped": "Of the heaped structures that r²SCAN+rVV10 followed, 7 became flat."}, "structures_in_r²SCAN+rVV10": {"surface_cell_ang": [[11.87, 0.0], [0.0, 11.87]], "flat": {"shape": "planar", "raised_atoms": 0, "distances_between_neighbours_ang": [2.3, 2.3, 2.3], "each_atom's_nearest_in_the_slab_ang": ["O 2.12", "Mg 2.98", "O 2.12"], "heights_over_the_clean_slab's_highest_atom_but_H_ang": [2.23, 3.04, 2.23], "largest_move_of_a_slab_atom_but_H_ang": 0.19, "bader_charge_e": -0.21, "atoms'_Hirshfeld_moments_muB": [0.7, 0.2, 0.7], "moment_of_the_cell_muB": 2.0, "highest_filled_and_lowest_empty_level_on_the_mesh_from_the_vacuum_eV": [-3.8, -3.01], "binding_within_the_cluster_lifted_off_and_frozen_eV": 8.13, "binding_of_that_frozen_cluster_to_the_slab_eV": 3.32, "distance_to_its_periodic_image_ang": 9.6, "atoms_from_its_middle_ang": ["W 0.61 1.15 -0.27", "W -1.21 0.00 0.54", "W 0.60 -1.15 -0.27"], "nearest_slab_atoms_ang": ["O 0.58 -1.57 -2.35", "O 0.58 1.56 -2.35", "Mg 2.19 0.00 -2.48", "Mg -1.08 0.00 -2.44", "Mg -0.98 3.01 -2.48", "Mg -0.98 -3.01 -2.48", "Mg 2.11 3.03 -2.55", "Mg 2.10 -3.03 -2.55"]}}, "lone_adatom": {"binding_against_the_free_atom_eV": {"r²SCAN+rVV10": 1.38, "PBEsol": 1.65, "rev-vdW-DF2": 1.67}, "in_r²SCAN+rVV10": {"each_atom's_nearest_in_the_slab_ang": ["O 2.01"], "heights_over_the_clean_slab's_highest_atom_but_H_ang": [2.15], "largest_move_of_a_slab_atom_but_H_ang": 0.14, "bader_charge_e": -0.14, "atoms'_Hirshfeld_moments_muB": [3.7], "moment_of_the_cell_muB": 4.0, "highest_filled_and_lowest_empty_level_on_the_mesh_from_the_vacuum_eV": [-3.79, -2.11]}}, "free_atom's_unpaired_electrons": {"r²SCAN+rVV10": 6.0, "PBEsol": 6.0, "rev-vdW-DF2": 6.0, "HSE06+D3(BJ)": 6.0}, "bulk_metal_cohesive_energy_eV": {"r²SCAN+rVV10": 8.35, "PBEsol": 9.14, "rev-vdW-DF2": 8.73}, "clean_slab_in_r²SCAN+rVV10": {"band_edges_from_the_vacuum_on_a_2x2_mesh_through_Gamma_eV": [-5.46, -1.36]}, "other_runs": "Those of the lone adatom, the clean slab and the other references are in this pair's record of two atoms, and each smaller cluster's in its own.", "notes_on_the_results": {"doubts": ["1 of the promising structures' relaxations didn't converge, and could have ended lower."]}, "run_times": ["relaxations with a learned potential, and not DFT, 4 runs (99 atoms): 1 to 19 s each on one shared H100.", "search for a cluster's structures on the learned potential PET-MAD-S v1.6.0 (99 atoms): 585 s on 8 vCPUs (AMD EPYC).", "search for a cluster's structures on the learned potential PET-OMat-S v1.0.0 (99 atoms): 475 s on 8 vCPUs (AMD EPYC).", "r²SCAN+rVV10 points of a first look at a cluster, in the DFT code, 6 runs (99 atoms): 436 to 1,813 s each on 8 vCPUs (AMD EPYC, AMD EPYC 9755, Intel Xeon).", "r²SCAN+rVV10 points of a first look at a cluster (first steps chosen on PET-OMat-S v1.0.0, corrected to them), in the DFT code, 7 runs (99 atoms): 482 to 1,513 s each on 8 vCPUs (AMD EPYC, Intel Xeon).", "r²SCAN+rVV10 points of a first look at a cluster (first steps chosen on PET-MAD-S v1.6.0, corrected to them), in the DFT code, 2 runs (99 atoms): 454 to 530 s each on 8 vCPUs (AMD EPYC, Intel Xeon).", "r²SCAN+rVV10 points that relax a cluster (first steps chosen on PET-MAD-S v1.6.0, corrected to them), in the DFT code (99 atoms): 174 s on 8 vCPUs (Intel Xeon).", "r²SCAN+rVV10 points that relax a cluster (first steps chosen on PET-OMat-S v1.0.0, corrected to them), in the DFT code, 4 runs (99 atoms): 658 to 1,610 s each on 8 vCPUs (AMD EPYC, Intel Xeon).", "r²SCAN+rVV10 points that relax a cluster, in the DFT code, 3 runs (99 atoms): 2,009 to 2,742 s each on 8 vCPUs (AMD EPYC 9755, Intel Xeon).", "r²SCAN+rVV10 points that relax a cluster, with the search for lower states (first steps chosen on PET-MAD-S v1.6.0, corrected to them), in the DFT code (99 atoms): 1,021 s on 16 vCPUs (Intel Xeon).", "r²SCAN+rVV10 points that relax a cluster, with the search for lower states, in the DFT code, 3 runs (99 atoms): 3,265 to 5,383 s each on 16 vCPUs (AMD EPYC, Intel Xeon 6975P-C).", "PBEsol points that relax a cluster, with the search for lower states (first steps chosen on PET-MAD-S v1.6.0, corrected to them), in the DFT code (99 atoms): 261 s on 16 vCPUs (AMD EPYC).", "rev-vdW-DF2 points that relax a cluster, with the search for lower states (first steps chosen on PET-MAD-S v1.6.0, corrected to them), in the DFT code (99 atoms): 1,378 s on 16 vCPUs (Intel Xeon).", "r²SCAN+rVV10 single points of a cluster lifted off its slab, with the search for lower states, in the DFT code (3 atoms): 261 s on 8 vCPUs (AMD EPYC 9755)."]}